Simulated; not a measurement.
{"series": "Ordered monolayers: R–C≡CH → RCC* + ½ H₂; bare Rh(111); 4.60 molecules per nm²", "what_changes": "the tail", "about": "These values are gathered from the members' own records, and the series may have further members that aren't given here. A pair of members is compared in the methods that have both. The methods disagree on it if two put it in opposite orders, each by more than any stated margin, and it's otherwise too close to tell if one is within that margin. Signs are counted likewise. A percentage is null where the mean size is within the margin. Agreement between methods doesn't show that they're right.", "quantities": [{"quantity": "the energy of the equation, per molecule, in eV", "methods_and_checks": ["Plane-wave PAW DFT in VASP 6.6.1, at 0 K with no vibrations. rev-vdW-DF2 relaxed the structures, and r²SCAN+rVV10, optB88-vdW and BEEF-vdW are single points on those. These calculations missed our marks against measured monolayers, as their changes of work function are off by 69 to 87%, mostly too negative, and their energies are unchecked. A second, harder search of 55 random layers found a packing over 0.1 eV lower for 3 of them, by up to 0.3 eV (16%). It moved their changes of work function, which depend strongly on the packing, by about 0.14 eV (12%) on average, and by up to 1.6 eV."], "members": [{"member": "R = phenyl", "rev-vdW-DF2": -2.24, "r²SCAN+rVV10": -2.51, "optB88-vdW": -2.19, "BEEF-vdW": -1.48}, {"member": "R = octyl", "rev-vdW-DF2": -2.62, "r²SCAN+rVV10": -2.84, "optB88-vdW": -2.73, "BEEF-vdW": -1.93}, {"member": "R = dodecyl", "rev-vdW-DF2": -2.96, "r²SCAN+rVV10": -3.19, "optB88-vdW": -3.21, "BEEF-vdW": -2.22}, {"member": "R = octadecyl", "rev-vdW-DF2": -3.51, "r²SCAN+rVV10": -3.73, "optB88-vdW": -3.98, "BEEF-vdW": -2.68}], "agreement": {"margin": 0.1, "all methods": {"on_each_member's_sign": {"agree": 4, "disagree": 0}, "on_each_pair's_order": {"agree": 6, "disagree": 0}}, "r²SCAN+rVV10 against rev-vdW-DF2": {"on_each_member's_sign": {"agree": 4, "disagree": 0}, "on_each_pair's_order": {"agree": 6, "disagree": 0}, "mean_difference": -0.235, "mean_absolute_difference_as_percent_of_the_mean_size": 8.3, "mean_absolute_difference_in_changes_between_members_as_percent_of_their_mean_size": 3.9}, "optB88-vdW against rev-vdW-DF2": {"on_each_member's_sign": {"agree": 4, "disagree": 0}, "on_each_pair's_order": {"agree": 6, "disagree": 0}, "mean_difference": -0.195, "mean_absolute_difference_as_percent_of_the_mean_size": 7.8, "mean_absolute_difference_in_changes_between_members_as_percent_of_their_mean_size": 41.0}, "BEEF-vdW against rev-vdW-DF2": {"on_each_member's_sign": {"agree": 4, "disagree": 0}, "on_each_pair's_order": {"agree": 6, "disagree": 0}, "mean_difference": 0.755, "mean_absolute_difference_as_percent_of_the_mean_size": 26.7, "mean_absolute_difference_in_changes_between_members_as_percent_of_their_mean_size": 10.6}}}, {"quantity": "the change of work function, in eV", "methods_and_checks": ["Plane-wave PAW DFT in VASP 6.6.1, at 0 K with no vibrations. rev-vdW-DF2 relaxed the structures, and r²SCAN+rVV10, optB88-vdW and BEEF-vdW are single points on those. These calculations missed our marks against measured monolayers, as their changes of work function are off by 69 to 87%, mostly too negative, and their energies are unchecked. A second, harder search of 55 random layers found a packing over 0.1 eV lower for 3 of them, by up to 0.3 eV (16%). It moved their changes of work function, which depend strongly on the packing, by about 0.14 eV (12%) on average, and by up to 1.6 eV."], "members": [{"member": "R = phenyl", "rev-vdW-DF2": -1.61, "r²SCAN+rVV10": -1.53, "optB88-vdW": -1.58, "BEEF-vdW": -1.43}, {"member": "R = octyl", "rev-vdW-DF2": -1.46, "r²SCAN+rVV10": -1.4, "optB88-vdW": -1.42, "BEEF-vdW": -1.28}, {"member": "R = dodecyl", "rev-vdW-DF2": -1.46, "r²SCAN+rVV10": -1.41, "optB88-vdW": -1.43, "BEEF-vdW": -1.29}, {"member": "R = octadecyl", "rev-vdW-DF2": -1.46, "r²SCAN+rVV10": -1.39, "optB88-vdW": -1.41, "BEEF-vdW": -1.28}], "agreement": {"margin": 0.3, "all methods": {"on_each_member's_sign": {"agree": 4, "disagree": 0}, "on_each_pair's_order": {"agree": 0, "disagree": 0, "too_close_to_tell": 6}}, "r²SCAN+rVV10 against rev-vdW-DF2": {"on_each_member's_sign": {"agree": 4, "disagree": 0}, "on_each_pair's_order": {"agree": 0, "disagree": 0, "too_close_to_tell": 6}, "mean_difference": 0.065, "mean_absolute_difference_as_percent_of_the_mean_size": 4.3, "mean_absolute_difference_in_changes_between_members_as_percent_of_their_mean_size": null}, "optB88-vdW against rev-vdW-DF2": {"on_each_member's_sign": {"agree": 4, "disagree": 0}, "on_each_pair's_order": {"agree": 0, "disagree": 0, "too_close_to_tell": 6}, "mean_difference": 0.0375, "mean_absolute_difference_as_percent_of_the_mean_size": 2.5, "mean_absolute_difference_in_changes_between_members_as_percent_of_their_mean_size": null}, "BEEF-vdW against rev-vdW-DF2": {"on_each_member's_sign": {"agree": 4, "disagree": 0}, "on_each_pair's_order": {"agree": 0, "disagree": 0, "too_close_to_tell": 6}, "mean_difference": 0.177, "mean_absolute_difference_as_percent_of_the_mean_size": 11.9, "mean_absolute_difference_in_changes_between_members_as_percent_of_their_mean_size": null}}}]}